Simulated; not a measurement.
{"film": "amorphous In–Zn oxide (In:Zn = 1:5)", "defect": "one H in an oxygen vacancy", "series": "Single H atoms in oxygen vacancies in amorphous In–Zn oxide (In:Zn = 1:5), from site to site", "method": "Plane-wave PAW DFT in our DFT code, at the one k-point (¼, ¼, ¼) and at the film's own fixed lattice. r²SCAN found the structures, with the middle of a smooth cutoff at 330 eV in the searches and then at 540 eV. HSE06, DD-PBE0 and HISS are single points at those structures, at 510 eV. DD-PBE0 has 1/ε∞ = 0.253 of exact exchange, by the film's calculated ε∞, and HISS is a double range-separated hybrid. An even number of electrons was relaxed without spin, and then tested for a lower magnetic state in r²SCAN, but in the hybrids only at saddles with a narrow gap. \"HSE06, relaxed\" is no single point, but has each structure converged again in HSE06. At each charge DFT relaxed starting structures about the site, and for a full shell that stayed there a learned potential proposed more. The lowest form at the site was taken, which needn't be the lowest in the cell. Where hops were searched, it then settled, step by step, into any lower minimum that it reaches with its electrons kept, either over less than 0.2 eV or, if that minimum is no hop away, by a way no higher than its lowest hop. Values are for the settled form unless they say otherwise. Only forms with the H on metal were searched, and a hydroxyl beside trapped electrons may lie lower. Further electrons count as the defect's if a metal within 4.2 Å of the H has a good share of them, so their trap may be a new bond beside it. Some starts at −1 moved metals or an O by 1 to 3 Å to make room for one, and how fast such a form arises is unknown. The learned potential followed up only the first round of those starts, and only where that gave a new or lower form. A hop moves an O or H by over 1.5 Å to another site, or changes what an H is bonded to. It keeps any trapped electrons at every minimum and saddle on its way, and in r²SCAN has a barrier back of at least 0.15 eV. Its barrier is r²SCAN's highest saddle over the start, with no zero-point energy or correction for images. Where it has several, those within 0.1 eV of that one were tested too, and some lower ones, as where its prefactor is large. Its rate adds the waiting time over any of them that lengthens the wait by a quarter or more in some method. An untested one may still be the slowest. A rate is along that one way, and counts no time in any minimum but the start. A hop's end may fall further. A single hop may be undone, so these aren't the activation energies of diffusion. Climbing-image nudged elastic bands (NEBs) ran towards the likeliest neighbouring minima. A saddle was sought at each hump, and any that converged was relaxed down both sides, until saddles, or NEBs with no hump, joined the two ends, or a few rounds had run. The lowest hops found are given, with each sort of end in turn. Rates are from harmonic transition-state theory with quantum modes and no thermal expansion, times Skodje and Truhlar's tunnelling factor for a parabolic barrier. A prefactor is one saddle's rate divided by exp(−barrier/kT), so it includes the zero-point energy, which the barrier leaves out. Every method's rate has r²SCAN's prefactor, in which any other mode within 15 cm⁻¹ of zero counts as 15. The modes are the whole cell's, at the lower cutoff. Structures and charges are r²SCAN's. In, Ga and Zn count as bonded to O within 2.65, 2.35 and 2.5 Å, and to H within 2.45, 2.2 and 2.25. A bond to O is broken or made if it passes that by 0.15 Å on both sides. Coordinates are in Å from the O, the vacant site, the H or the middle of two H.", "film's_making": "The film is modelled by 6 cubic, periodic and stoichiometric cells of 150 atoms, with no surface and no hydrogen of their own. A learned potential cooled each from a melt, at 30 K/ps from 1,900 to 700 K, at no pressure. Most compositions were cooled more slowly, but those like this one then tend to crystallise. 2 more of this film's cells were dropped for beginning to crystallise. r²SCAN relaxed the cells to zero pressure, though a cube keeps a shear stress of about 1 GPa, and aged them: it put a vacancy (neutral, and +2) or a proton at each O, or a hydride beside each metal atom, relaxed, undid that and relaxed again, and kept any form that was over 0.04 eV lower with no O–O or metal–metal bond. A wider search can still find lower ones. A sputtered or ALD film isn't made so, and its structure may differ.", "known_errors": "At 34 sites r²SCAN's search was repeated with twice the effort and another seed. Of their 50 lowest barriers, 37 stayed within 0.05 eV. The rest moved by a median of 24%, and three several-fold, mostly as the defect began in another form. At the full cutoff and with opposite finite differences, 12 hops' r²SCAN prefactors moved by 0.08 of a decade (root mean square; 20%), but the harmonic approximation itself wasn't tested. Converged again in cells eight times as large, in r²SCAN at the lower cutoff, 61 barriers moved by 0.10 eV (root mean square; 12% of their mean), and most where the defect rearranges the film widely. Nine more had saddles whose filled level lay over r²SCAN's conduction edge or within 0.3 eV of it, and at least four of those ionised. Even with their electrons kept at the defect, the nine fell by 25% on average (17% in HSE06 at those structures), and two by over 75%. At the same structures, 31 r²SCAN barriers differed in VASP by 0.05 eV (root mean square; 6%). Against the RPA at the same structures, 36 barriers of defects with H were on average 12% lower in r²SCAN, and 7 to 8% in HSE06 and DD-PBE0, while HISS's scattered by 12%. For 24 of bare vacancies, the root mean square difference was 5% in HSE06 and DD-PBE0, 10% in r²SCAN and 14% in HISS.", "lab_check": "We found no measured barrier or rate that is known to be this defect's, so these values are unchecked. Models of films' anneals and transistors' drift that were built on like calculations have missed their tests against measurements.", "cell": {"atoms": "In12 Zn60 O78", "side_Å": 12.31, "film's_density_g/cm³": 5.92}, "site": "cell 1, site 141 (In3), an O that was chosen at random, apart from its cell's others, but its defect then led to a lower form of the cell, in which it needn't be a typical one", "charges": [{"charge": "+1", "start": {"vacant_O_site_in_the_perfect_film": {"its_metals_(and_how_many_O_each_has)": "In at 2.10 Å (5 O), In at 2.13 Å (5 O), In at 2.13 Å (5 O)", "Bader_charge_e": -1.28, "electron's_potential_energy_over_the_mean_at_O_eV": 0.03}, "hydrogen_is": "H on metal", "hydrogen": [{"nearest_O_Å": 2.793, "its_metals": "In at 1.82 Å (4 O), In at 2.29 Å (4 O)", "Bader_charge_e": -0.43}]}, "search": "49 relaxations at neighbouring places, 44 NEBs and 49 saddles", "hops": [{"hop": "from H on metal to a hydroxyl", "saddles_on_the_way": 2, "H_moves_Å": [2.7], "film's_change": {"furthest_move": "O by 0.41 Å", "bonds_broken": "1 Zn–O", "bonds_made": "1 Zn–O"}, "saddle": {"its_unstable_mode_moves_most": "H", "hydrogen": [{"nearest_O_Å": 1.447, "next_O_Å": 2.77, "between_those_O_Å": 3.17, "nearest_O's_metals": "Zn at 2.02 Å (4 O), Zn at 2.02 Å (4 O), In at 2.05 Å (4 O)", "its_metals": "In at 1.91 Å (4 O)", "Bader_charge_e": 0.02}], "atoms_within_3.5_Å_of_the_moving_H_xyz": "H 0.00 0.00 0.00; O 1.17 -0.20 0.83; In -1.82 0.48 -0.31; In 2.00 1.44 -0.05; Zn 0.22 0.34 2.53; O -1.34 1.35 2.01; Zn 2.78 -1.40 0.60; O 0.78 -1.63 -2.67; O -2.47 -1.24 -1.76; O -3.19 -0.41 1.05", "imaginary_wavenumber_cm⁻¹": 1099}, "end": {"hydrogen_is": "a hydroxyl", "hydrogen": [{"nearest_O_Å": 0.969, "next_O_Å": 2.74, "between_those_O_Å": 3.37, "nearest_O's_metals": "Zn at 2.04 Å (4 O), Zn at 2.05 Å (4 O), In at 2.30 Å (4 O)", "Bader_charge_e": 0.56}], "trapped_electrons": {"of_the_highest_filled_level": "In with 4 O has 20% (and gains 0.66 e), In with 4 O has 13% (and gains 0.43 e)", "closest_of_those_metals": "In–In at 3.40 Å, against 3.74 in the perfect film"}}, "end_over_the_start_eV": {"r²SCAN": -0.15, "HSE06": -0.12, "DD-PBE0": -0.11, "HISS": 0.07, "HSE06, relaxed": -0.13}, "barrier_eV": {"r²SCAN": 0.93, "HSE06": 0.94, "DD-PBE0": 0.95, "HISS": 1.12, "HSE06, relaxed": 0.94}, "barrier's_range_across_methods": {"eV": 0.19, "percent_of_their_mean": 20}, "zero-point_change_eV": -0.06, "rates": {"100 °C": {"prefactor_THz": 190.0, "log10_of_the_rate_per_second": {"r²SCAN": 1.8, "HSE06": 1.6, "DD-PBE0": 1.5, "HISS": -0.9, "HSE06, relaxed": 1.6}, "range_in_decades": 2.6, "H's_rate_over_D's": 2.7}, "250 °C": {"prefactor_THz": 87.0, "log10_of_the_rate_per_second": {"r²SCAN": 5.0, "HSE06": 4.9, "DD-PBE0": 4.8, "HISS": 3.1, "HSE06, relaxed": 4.9}, "range_in_decades": 1.9, "H's_rate_over_D's": 1.9}, "400 °C": {"prefactor_THz": 65.0, "log10_of_the_rate_per_second": {"r²SCAN": 6.9, "HSE06": 6.8, "DD-PBE0": 6.7, "HISS": 5.4, "HSE06, relaxed": 6.8}, "range_in_decades": 1.5, "H's_rate_over_D's": 1.6}}}, {"hop": "from H on metal to a hydroxyl", "saddles_on_the_way": 1, "H_moves_Å": [1.46], "film's_change": {"furthest_move": "O by 0.93 Å", "move_over_0.5_Å": "2 O and 1 In", "bonds_broken": "1 In–O and 1 Zn–O", "bonds_made": "1 In–O and 1 Zn–O"}, "saddle": {"its_unstable_mode_moves_most": "H", "hydrogen": [{"nearest_O_Å": 1.411, "next_O_Å": 2.89, "between_those_O_Å": 3.31, "nearest_O's_metals": "In at 2.03 Å (4 O), Zn at 2.09 Å (5 O), In at 2.26 Å (5 O)", "its_metals": "In at 1.94 Å (4 O), In at 2.44 Å (4 O)", "Bader_charge_e": 0.04}], "atoms_within_3.5_Å_of_the_moving_H_xyz": "H 0.00 0.00 0.00; O 1.07 0.92 -0.05; In -1.49 -1.04 0.68; In 2.20 -0.42 0.99; In 0.03 2.76 0.75; O -1.92 1.97 0.90; O -0.94 -0.40 2.96; Zn -2.56 1.60 -0.84; O -0.89 -0.99 -2.91; O -3.14 -0.24 -0.63; O 1.35 0.69 -2.86; Zn 1.96 2.06 -1.56; O 1.61 -2.04 2.02; In 1.17 -1.53 -2.69; Zn -0.56 0.97 -3.27", "imaginary_wavenumber_cm⁻¹": 1155}, "end": {"hydrogen_is": "a hydroxyl", "hydrogen": [{"nearest_O_Å": 0.975, "next_O_Å": 2.39, "between_those_O_Å": 2.77, "nearest_O's_metals": "In at 2.11 Å (4 O), Zn at 2.12 Å (5 O), In at 2.32 Å (5 O)", "Bader_charge_e": 0.54}], "trapped_electrons": {"of_the_highest_filled_level": "In with 4 O has 23% (and gains 0.77 e)"}}, "end_over_the_start_eV": {"r²SCAN": 0.37, "HSE06": 0.33, "DD-PBE0": 0.35, "HISS": 0.53, "HSE06, relaxed": 0.33}, "barrier_eV": {"r²SCAN": 0.97, "HSE06": 0.97, "DD-PBE0": 0.99, "HISS": 1.17, "HSE06, relaxed": 0.98}, "barrier's_range_across_methods": {"eV": 0.2, "percent_of_their_mean": 20}, "zero-point_change_eV": -0.06, "rates": {"100 °C": {"prefactor_THz": 1100.0, "log10_of_the_rate_per_second": {"r²SCAN": 1.9, "HSE06": 1.9, "DD-PBE0": 1.7, "HISS": -0.8, "HSE06, relaxed": 1.8}, "range_in_decades": 2.7, "H's_rate_over_D's": 2.8}, "250 °C": {"prefactor_THz": 490.0, "log10_of_the_rate_per_second": {"r²SCAN": 5.3, "HSE06": 5.3, "DD-PBE0": 5.2, "HISS": 3.4, "HSE06, relaxed": 5.2}, "range_in_decades": 1.9, "H's_rate_over_D's": 1.9}, "400 °C": {"prefactor_THz": 360.0, "log10_of_the_rate_per_second": {"r²SCAN": 7.3, "HSE06": 7.3, "DD-PBE0": 7.2, "HISS": 5.8, "HSE06, relaxed": 7.2}, "range_in_decades": 1.5, "H's_rate_over_D's": 1.7}}}, {"hop": "H moves among the metals", "saddles_on_the_way": 4, "at_the_highest": "a rearrangement on the way", "H_moves_Å": [2.64], "film's_change": {"furthest_move": "O by 1.04 Å", "move_over_0.5_Å": "2 O, 3 Zn and 1 In", "bonds_broken": "4 Zn–O", "bonds_made": "2 Zn–O"}, "saddle": {"its_unstable_mode_moves_most": "Zn", "hydrogen": [{"nearest_O_Å": 2.644, "its_metals": "Zn at 1.72 Å (3 O), Zn at 1.96 Å (3 O)", "Bader_charge_e": -0.46}], "atoms_within_3.5_Å_of_the_moving_H_xyz": "H 0.00 0.00 0.00; Zn -1.09 -0.94 0.93; Zn 0.18 -0.68 -1.83; Zn 0.99 1.03 1.82; O -1.58 -0.01 -2.12; O 0.35 -2.24 1.42; O 2.48 0.97 0.69; O -2.43 1.18 0.82; In -1.37 2.57 -0.22; O -0.23 2.51 1.54; Zn 1.74 -2.62 -0.01; O -2.17 -2.26 -0.14; O 0.66 -2.64 -1.65; O 1.88 -0.05 -2.57; O -1.58 -0.48 2.80", "imaginary_wavenumber_cm⁻¹": 71}, "end": {"hydrogen_is": "H on metal", "hydrogen": [{"nearest_O_Å": 2.633, "its_metals": "Zn at 1.69 Å (3 O), Zn at 1.73 Å (3 O)", "Bader_charge_e": -0.43}]}, "end_over_the_start_eV": {"r²SCAN": 1.13, "HSE06": 1.14, "DD-PBE0": 1.14, "HISS": 1.08, "HSE06, relaxed": 1.13}, "barrier_eV": {"r²SCAN": 1.52, "HSE06": 1.51, "DD-PBE0": 1.51, "HISS": 1.46, "HSE06, relaxed": 1.5}, "barrier's_range_across_methods": {"eV": 0.06, "percent_of_their_mean": 4}, "zero-point_change_eV": 0.03, "other_saddles_that_slow_it": [{"over_r²SCAN's_highest_eV": {"r²SCAN": -0.02, "HSE06": -0.02, "DD-PBE0": -0.01, "HISS": 0.02}, "imaginary_wavenumber_cm⁻¹": 88, "zero-point_change_eV": 0.0, "prefactor_THz": {"100 °C": 50.0, "250 °C": 53.0, "400 °C": 55.0}}], "rates": {"100 °C": {"prefactor_THz": 7.5, "log10_of_the_rate_per_second": {"r²SCAN": -7.7, "HSE06": -7.6, "DD-PBE0": -7.6, "HISS": -7.0, "HSE06, relaxed": -7.5}, "range_in_decades": 0.7, "H's_rate_over_D's": 1.0}, "250 °C": {"prefactor_THz": 9.6, "log10_of_the_rate_per_second": {"r²SCAN": -1.7, "HSE06": -1.6, "DD-PBE0": -1.6, "HISS": -1.2, "HSE06, relaxed": -1.6}, "range_in_decades": 0.5, "H's_rate_over_D's": 1.0}, "400 °C": {"prefactor_THz": 11.0, "log10_of_the_rate_per_second": {"r²SCAN": 1.6, "HSE06": 1.7, "DD-PBE0": 1.6, "HISS": 2.0, "HSE06, relaxed": 1.7}, "range_in_decades": 0.4, "H's_rate_over_D's": 1.0}}, "notes": ["Its rates, and H's over D's (in r²SCAN), count the other saddle given too, while the barrier and the prefactor beside them are those of r²SCAN's highest alone. A height over it is from single points at both saddles, as the search left them, with spin tested only at a narrow gap. Relaxed HSE06 takes HSE06's."]}]}], "note_on_the_runs": "A run of rough relaxations has up to four, with the time of all and the steps of the longest.", "run_times": ["rough r²SCAN relaxations of a search, in our DFT code, 36 runs (150 atoms): 371 to 2,440 s each on 4 vCPUs (AMD EPYC, Intel Xeon).", "rough r²SCAN bands, with their saddles and descents, in our DFT code, 46 runs (150 atoms): 146 to 4,123 s each on 4 vCPUs (AMD EPYC, Intel Xeon).", "rough r²SCAN bands, with their saddles and descents, in our DFT code, 51 runs (150 atoms): 11 to 73 s each on one H100.", "rough r²SCAN relaxations of a search, in our DFT code, 13 runs (150 atoms): 20 to 40 s each on one H100.", "r²SCAN saddle search and single point, in our DFT code, 3 runs (150 atoms): 13 to 15 s each on one H100.", "single points in HSE06, DD-PBE0, HISS, with the search for lower states, in our DFT code, 6 runs (150 atoms): 34 to 55 s each on one H100.", "HSE06 saddle search and single point, in our DFT code, 3 runs (150 atoms): 23 to 24 s each on one H100.", "r²SCAN relaxation and single point, in our DFT code, 3 runs (150 atoms): 12 to 13 s each on one H100.", "HSE06 relaxation and single point, in our DFT code, 3 runs (150 atoms): 21 to 24 s each on one H100.", "the whole cell's rough r²SCAN force constants, by finite differences, in our DFT code, 5 runs (150 atoms): 136 to 158 s each on one H100.", "single points in r²SCAN, HSE06, DD-PBE0, HISS, with the search for lower states, in our DFT code, 2 runs (150 atoms): 36 to 67 s each on one H100."]}